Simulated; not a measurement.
{"material": "Pnnm PtGe₂(101) on I-42d AgAlSe₂(101)", "family": "metals on semiconductors and insulators", "design": {"substrate": "AgAlSe2", "film": "PtGe2", "fit": 1}, "method": "One abrupt interface between two stoichiometric slabs in vacuum, at 0 K, with the film strained to the substrate. Indices are on the axes of each space group's standard setting. Each crystal was relaxed beforehand in r²SCAN+rVV10 in VASP. The learned potential PET-MAD ranked its faces and endings, and with D3 chose the arrangement, and but for magnetic metals and some other magnets set the film's thinning and inner displacements and each slab's far face, which DFT holds as they are. r²SCAN+rVV10 in our DFT code (PAW, 480 eV, dipole correction) relaxed up to 6 Å on each side of the interface, and the same atoms of each slab alone, for up to three pairs of endings. The values are those of the pair with the highest work of separation less the cost of its two cuts, which is the potential's less what the bare slabs gain in DFT. Band edges are those of the unstrained bulk crystals in HSE06, plus any spin–orbit shift from r²SCAN in VASP, lined up by the atoms' potentials in each slab's middle, and followed to the interface along any field there.", "check_against_measurements": {"summary": "The barriers were compared with published measurements on 249 pairs, whatever face was measured and with a pair's two barriers related by its measured gap, and were 0.45 eV off for electrons and 0.53 for holes (root mean square), with the largest misses on wide gaps. Their differences between two substrates under one metal beat predicting none, though for electrons only narrowly without the gaps of over 5 eV, but those between two metals on one substrate didn't: they were 0.44 eV off against 0.38, though 70% of those measured at 0.2 eV or more had the right sign. The works were compared with those of 62 pairs, mostly from liquid drops on ceramics or glass and then raised by 28% (the median by which the solid metals' calculated surface energies exceed their liquids' measured surface tensions), and were 0.76 J/m² too high on average, most of all on nitrides, SiC and diamond, and their differences were worse than predicting none (1.04 against 0.54 J/m²). The dipole is unchecked. Where two metals' barriers were calculated to differ by 0.65 eV or more, the measured difference was typically a third of that, so a ranking of metals is the calculation's, and may not hold in real contacts. The 25 electron barriers that were calculated at 0.6 eV or less, with 1.5 eV or more for holes, were 0.5 eV too low on average. About a fifth of the library was added after this comparison: most of its magnets, ordered alloys and semimetals, every crystal of over 24 atoms, and those with Pr, Nd or a noble gas. Eleven electron barriers with those metals, seven of them Cr's, were then 0.77 eV off, or 0.43 without Cr on BN, which was 2.2 eV too low. Three more were stopped unfinished.", "properties": {"electron barrier": {"bar": "missed, with an error in a change of substrate of 0.63 eV, against a bar of 0.40 and 1.31 for predicting no change", "least_change_taken_as_resolved": "0.65 eV"}, "hole barrier": {"bar": "missed, with an error in a change of substrate of 0.80 eV, against a bar of 0.40 and 1.71 for predicting no change", "least_change_taken_as_resolved": "0.8 eV"}}, "failed": {"a barrier's change between two metals on one substrate": "an error of 0.44 eV, against a bar of 0.40 and 0.38 for predicting no change", "work of separation": "an error in a change of 1.04 J/m², against a bar of 0.45 and 0.54 for predicting no change"}}, "known_limit": "Against measurements of liquid metals on crystals with a gap, this method's works of separation did worse than predicting no change. They are those of ideal, clean faces, and can be many times the measured ones, above all on diamond, SiC and nitrides. Our DFT code often warns that a k-mesh, which is shifted off Γ, lacks the crystal's symmetry. For 107 bulk crystals with that warning, the HSE06 gaps were within 0.1 eV of VASP's. Its effect on the slabs is untested.", "warnings": ["Nothing tests how far the two crystals would react in time, or whether this interface could be grown. Other faces, endings or oxygen contents can give very different values."], "caution": "Some of these results are doubtful; see the notes after them.", "substrate": {"formula": "AgAlSe2", "space_group": "I-42d", "lattice_lengths_A": [5.976, 5.976, 10.875], "face": "(101)", "cells_in_the_ending": 1, "outer_planes_before_relaxing": "Ag, Se at 0.7 Å, Ag at 1.3 Å, Se at 2.2 Å", "on_the_relaxed_bare_face": "each element's outermost atom lies at a depth of 0.0 Å for Se, 0.6 Å for Ag and 2.1 Å for Al", "hse06_gap_eV": 2.31, "r2scan_rvv10_gap_without_spin_orbit_coupling_eV": 1.78, "spin_orbit_coupling_included": true, "bare_ionisation_energy_eV": 6.17, "bare_electron_affinity_eV": 3.85}, "film": {"formula": "PtGe2", "space_group": "Pnnm", "lattice_lengths_A": [5.759, 6.216, 2.939], "face": "(101)", "cells_in_the_ending": 1, "outer_planes_before_relaxing": "Ge₂, Pt₂ at 0.4 Å, Ge₂ at 0.9 Å, Ge₂ at 2.6 Å", "on_the_relaxed_bare_face": "each element's outermost atom lies at a depth of 0.0 Å for Ge and 0.4 Å for Pt", "note": "The lattice lengths are the unstrained crystal's, and the bare levels the strained film's.", "bare_work_function_eV": 4.54}, "fit": "2 cells of PtGe₂(101) on 2 of AgAlSe₂(101), with [010] along [010], in 74.2 Å² and 124 atoms; the film is strained by −3.9% and −4.0% in the plane and +4.3% along its normal", "values": {"electron_barrier_eV": 1.08, "hole_barrier_eV": 1.24, "work_of_separation_J_per_m2": 1.04, "shortest_distance_across_A": 2.46, "interface_dipole_eV": -0.39}, "standard_errors": {}, "definitions": {"electron_barrier_eV": "The substrate's conduction edge less the Fermi level.", "hole_barrier_eV": "The Fermi level less the substrate's valence edge.", "work_of_separation_J_per_m2": "The energy to part the interface into two relaxed slabs, with the film still strained.", "shortest_distance_across_A": "The shortest distance between an atom of the substrate and one of the film.", "interface_dipole_eV": "How far joining raises the film's levels against the substrate's, from where a common vacuum level puts them."}, "search": ["the learned potential PET-MAD, with D3's dispersion, relaxed 32 placings of 2 pairs of endings, and has a work of separation of 0.99 J/m² for this one", "AgAlSe₂ ends, before relaxing and in one cell of its face, in Ag, Se at 0.7 Å, Ag at 1.3 Å, Se at 2.2 Å", "PtGe₂ ends, before relaxing and in one cell of its face, in Ge₂, Pt₂ at 0.4 Å, Ge₂ at 0.9 Å, Ge₂ at 2.6 Å"], "other_endings": ["in the same DFT with AgAlSe₂ ending in Se, Al at 0.5 Å, Se at 1.1 Å, Al at 1.8 Å, which ranks 0.06 J/m² behind: electron barrier 1.05 eV, hole barrier 1.26 eV, dipole −0.59 eV and work of separation 0.97 J/m², with a bare ionisation energy of 6.39 eV for AgAlSe₂ and Pt–Al nearest across (its joined cell's furthest atom, of Pt, moved 1.10 Å)"], "bonding": "shortest distance across 2.46 Å (Ge–Se, the film's atom first); contacts within 1.17 times their covalent radii and 0.7 Å of both atoms' shortest: Ge–Se 1.3 per nm² at 2.46 Å, Pt–Se 1.3 per nm² at 2.61 Å, Ge–Ag 9.4 per nm² at 2.64–3.05 Å, Pt–Ag 8.1 per nm² at 2.78–3.07 Å", "structure": {"cell_A": [[5.976, 0.0, 0.0], [0.0, 12.409, 0.0], [0.0, 0.0, 48.0]], "symbols": "Se Al Se Al Se Ag Se Ag Se Al Se Al Se Ag Se Ag Se Al Se Al Se Ag Se Ag Se Al Se Al Se Ag Se Ag Se Al Se Al Se Ag Se Ag Se Al Se Al Se Ag Se Ag Se Al Se Al Se Ag Se Ag Se Al Se Al Se Ag Se Ag Ge Ge Pt Pt Ge Ge Ge Ge Pt Pt Ge Ge Ge Ge Pt Pt Ge Ge Ge Ge Pt Pt Ge Ge Ge Ge Pt Pt Ge Ge Ge Ge Pt Pt Ge Ge Ge Ge Pt Pt Ge Ge Ge Ge Pt Pt Ge Ge Ge Ge Pt Pt Ge Ge Ge Ge Pt Pt Ge Ge", "substrate_atoms": 64, "positions_from_the_learned_potential_A": [[1.58, 0.53, 7.28], [2.62, 2.25, 8.38], [1.66, 4.37, 8.1], [3.02, 6.14, 8.94], [4.63, 1.89, 9.52], [0.17, 3.98, 10.23], [4.26, 5.69, 10.96], [3.0, 1.4, 11.54], [1.49, 3.41, 12.45], [2.99, 5.21, 12.91], [4.7, 0.92, 13.56], [0.0, 2.83, 14.22], [4.48, 4.64, 14.68], [2.99, 0.45, 15.53], [1.28, 2.36, 16.18], [2.99, 4.27, 16.84], [4.48, 0.08, 17.68], [0.0, 1.89, 18.15], [4.7, 3.8, 18.8], [0.0, 5.71, 19.46], [1.49, 1.31, 19.92], [2.99, 3.33, 20.77], [1.28, 5.24, 21.42], [0.19, 0.76, 22.17], [4.55, 2.81, 22.79], [0.0, 4.66, 23.35], [1.68, 0.26, 24.29], [3.02, 2.23, 24.53], [1.64, 4.14, 25.01], [0.21, 12.27, 26.76], [4.51, 1.94, 26.35], [5.82, 4.23, 26.98], [4.57, 6.73, 7.28], [5.6, 8.46, 8.38], [4.64, 10.57, 8.1], [0.03, 12.35, 8.94], [1.64, 8.09, 9.52], [3.16, 10.18, 10.23], [1.27, 11.9, 10.96], [0.01, 7.61, 11.54], [4.48, 9.61, 12.45], [0.0, 11.42, 12.91], [1.71, 7.12, 13.56], [2.99, 9.04, 14.22], [1.49, 10.84, 14.68], [0.0, 6.65, 15.53], [4.26, 8.56, 16.18], [5.98, 10.47, 16.84], [1.49, 6.29, 17.68], [2.99, 8.09, 18.15], [1.71, 10.0, 18.8], [2.99, 11.91, 19.46], [4.48, 7.52, 19.92], [0.0, 9.53, 20.77], [4.26, 11.44, 21.42], [3.09, 7.03, 22.1], [1.58, 9.07, 22.83], [3.03, 10.88, 23.4], [4.7, 6.55, 24.1], [0.11, 8.47, 24.62], [4.74, 10.41, 25.06], [3.42, 5.86, 26.35], [1.31, 7.67, 26.49], [3.17, 9.56, 26.9], [0.41, 11.41, 40.72], [4.92, 2.11, 40.72], [4.17, 10.55, 40.39], [1.17, 1.25, 40.39], [1.94, 9.72, 39.84], [3.39, 0.41, 39.84], [0.45, 1.25, 38.03], [4.88, 10.56, 38.03], [4.17, 0.47, 37.44], [1.17, 3.57, 37.44], [1.93, 12.04, 36.92], [3.41, 2.74, 36.93], [0.44, 2.65, 35.25], [4.9, 11.96, 35.26], [4.16, 1.85, 34.71], [1.17, 11.15, 34.71], [1.91, 1.04, 34.15], [3.43, 4.14, 34.16], [0.42, 3.97, 32.49], [4.88, 0.85, 32.5], [4.14, 3.14, 32.04], [1.17, 0.07, 32.0], [1.89, 2.37, 31.33], [3.41, 11.65, 31.32], [0.26, 0.15, 29.66], [4.81, 3.03, 29.66], [4.29, 5.37, 28.99], [1.11, 2.36, 28.96], [2.06, 4.55, 28.58], [3.32, 1.46, 28.46], [0.41, 5.21, 40.72], [4.92, 8.31, 40.72], [4.17, 4.35, 40.39], [1.17, 7.45, 40.39], [1.94, 3.51, 39.84], [3.39, 6.61, 39.84], [0.45, 7.46, 38.03], [4.88, 4.36, 38.03], [4.17, 6.67, 37.44], [1.17, 9.77, 37.44], [1.93, 5.84, 36.92], [3.41, 8.94, 36.93], [0.44, 8.85, 35.25], [4.9, 5.75, 35.26], [4.16, 8.05, 34.71], [1.17, 4.95, 34.71], [1.91, 7.24, 34.15], [3.43, 10.35, 34.16], [0.46, 10.17, 32.49], [4.92, 7.07, 32.5], [4.18, 9.36, 31.99], [1.2, 6.25, 32.03], [1.91, 8.57, 31.31], [3.46, 5.45, 31.35], [0.54, 6.22, 29.62], [5.08, 9.43, 29.6], [4.1, 11.59, 28.94], [1.31, 8.53, 28.94], [1.76, 10.97, 28.57], [3.62, 7.63, 28.88]], "relaxed_positions_A": [[1.58, 0.53, 7.28], [2.62, 2.25, 8.38], [1.66, 4.37, 8.1], [3.02, 6.14, 8.94], [4.63, 1.89, 9.52], [0.17, 3.98, 10.23], [4.26, 5.69, 10.96], [3.0, 1.4, 11.54], [1.49, 3.41, 12.45], [2.99, 5.21, 12.91], [4.7, 0.92, 13.56], [0.0, 2.83, 14.22], [4.48, 4.64, 14.68], [2.99, 0.45, 15.53], [1.28, 2.36, 16.18], [2.99, 4.27, 16.84], [4.48, 0.08, 17.68], [0.0, 1.89, 18.15], [4.7, 3.8, 18.8], [0.0, 5.71, 19.46], [1.49, 1.31, 19.92], [2.99, 3.33, 20.77], [1.28, 5.24, 21.42], [0.21, 0.76, 22.18], [4.55, 2.81, 22.78], [-0.01, 4.67, 23.34], [1.67, 0.25, 24.3], [3.02, 2.22, 24.52], [1.65, 4.14, 24.98], [0.27, 12.31, 26.85], [4.53, 1.92, 26.31], [5.83, 4.2, 26.96], [4.57, 6.73, 7.28], [5.6, 8.46, 8.38], [4.64, 10.57, 8.1], [0.03, 12.35, 8.94], [1.64, 8.09, 9.52], [3.16, 10.18, 10.23], [1.27, 11.9, 10.96], [0.01, 7.61, 11.54], [4.48, 9.61, 12.45], [0.0, 11.42, 12.91], [1.71, 7.12, 13.56], [2.99, 9.04, 14.22], [1.49, 10.84, 14.68], [0.0, 6.65, 15.53], [4.26, 8.56, 16.18], [5.98, 10.47, 16.84], [1.49, 6.29, 17.68], [2.99, 8.09, 18.15], [1.71, 10.0, 18.8], [2.99, 11.91, 19.46], [4.48, 7.52, 19.92], [0.0, 9.53, 20.77], [4.26, 11.44, 21.42], [3.1, 7.02, 22.11], [1.58, 9.07, 22.84], [3.04, 10.89, 23.41], [4.69, 6.55, 24.13], [0.1, 8.49, 24.62], [4.72, 10.42, 25.09], [3.41, 5.85, 26.4], [1.27, 7.69, 26.51], [3.17, 9.57, 26.93], [0.44, 11.41, 40.74], [4.95, 2.1, 40.75], [4.2, 10.55, 40.41], [1.2, 1.24, 40.41], [1.97, 9.71, 39.86], [3.42, 0.41, 39.86], [0.48, 1.25, 38.06], [4.91, 10.56, 38.05], [4.2, 0.46, 37.46], [1.2, 3.57, 37.46], [1.96, 12.04, 36.94], [3.44, 2.74, 36.95], [0.47, 2.65, 35.27], [4.93, 11.96, 35.28], [4.19, 1.85, 34.73], [1.2, 11.15, 34.73], [1.94, 1.04, 34.18], [3.46, 4.14, 34.18], [0.46, 3.95, 32.51], [4.91, 0.84, 32.51], [4.17, 3.11, 32.07], [1.21, 0.06, 32.01], [1.92, 2.36, 31.32], [3.46, 11.64, 31.34], [0.28, 0.18, 29.66], [4.82, 3.02, 29.69], [4.33, 5.36, 29.0], [1.12, 2.38, 28.96], [2.09, 4.57, 28.5], [3.33, 1.48, 28.42], [0.44, 5.21, 40.74], [4.95, 8.31, 40.75], [4.2, 4.34, 40.41], [1.2, 7.45, 40.41], [1.97, 3.51, 39.86], [3.42, 6.61, 39.86], [0.48, 7.46, 38.06], [4.91, 4.35, 38.05], [4.2, 6.67, 37.46], [1.2, 9.77, 37.46], [1.96, 5.84, 36.94], [3.44, 8.94, 36.95], [0.47, 8.85, 35.27], [4.93, 5.75, 35.28], [4.19, 8.05, 34.73], [1.2, 4.94, 34.73], [1.94, 7.24, 34.18], [3.46, 10.35, 34.18], [0.49, 10.16, 32.54], [4.91, 7.06, 32.52], [4.21, 9.35, 32.02], [1.2, 6.23, 32.08], [1.95, 8.55, 31.34], [3.46, 5.42, 31.35], [0.58, 6.19, 29.68], [5.07, 9.42, 29.62], [4.12, 11.62, 28.95], [1.29, 8.53, 28.98], [1.79, 10.92, 28.73], [3.6, 7.62, 28.87]], "largest_force_eV_per_A": 0.019}, "notes_on_the_results": {"warnings": ["The joined cell has rearranged, moving an atom of Ge in PtGe₂ by 1.2 Å, and another search could end elsewhere."]}, "run_times": ["structure search with the learned potential PET-MAD and D3 (124 atoms): 249 s on 16 vCPUs (AMD EPYC).", "r²SCAN+rVV10 potentials and edges of a bulk crystal in our DFT code (8 atoms): 6 s on 16 vCPUs (AMD EPYC).", "HSE06 band edges of a bulk crystal in our DFT code (8 atoms): 9 s on 16 vCPUs (AMD EPYC).", "r²SCAN+rVV10 relaxation of a slab in our DFT code, 5 runs (60 to 124 atoms): 44 to 1,034 s each on 16 vCPUs (AMD EPYC, Intel Xeon).", "r²SCAN+rVV10 single point of a slab in our DFT code, 2 runs (124 atoms): 194 to 271 s each on 60 vCPUs (Intel Xeon).", "r²SCAN+rVV10 single point of a slab in our DFT code, 3 runs (60 to 64 atoms): 104 to 142 s each on 16 vCPUs (AMD EPYC, Intel Xeon)."]}